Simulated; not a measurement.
{"reaction": "Al(CH3)2Cl + TiCl4 → Al(CH3)Cl2 + Ti(CH3)Cl3", "what": "Exchange of ligands in the gas: CH3 on Al changes places with Cl on the Ti of TiCl4.", "about": "One reaction of two uncharged molecules in the gas. The first is a precursor for atomic layer or chemical vapour deposition, a fragment of one or the product of its earlier exchanges, and the other a co-reactant, etchant, by-product or radical that it may meet. Such reactions run where doses overlap, and are only analogues of those on a surface. The reaction was listed by rule, so the same pair may react faster in another way, and its molecules may never have been made. Each is taken as a monomer, though some, such as BH3 and many of Al's, dimerise. Formulas show which atoms are joined, and no multiple bonds.", "method": {"program": "PySCF 2.15.1, in Gaussian basis sets with density fitting. Elements beyond Kr have scalar-relativistic core potentials, and lighter ones no relativity.", "search": "The learned potential OrbMol-v2 searched each molecule's shapes, conformers and spins. It sought the path from random guesses with the bonds half made, and by drawing the free molecules together, and followed each saddle down on both sides. Isomers of one complex are taken to interconvert freely.", "structures": "The lowest few forms of each molecule and the lowest path's saddles were relaxed in ωB97X-D3(BJ), in def2-TZVP with def2-SVP on C and H. So were that path's intermediates, and the reactants' complex and the deepest one where the potential binds them by over 34 kJ/mol, in one whole spin. That functional also gave the harmonic vibrations (by finite differences), the dipoles, the Mayer bond orders and the Hirshfeld charges, whose free atoms are spherical, spin-restricted Hartree–Fock ones.", "energies": "Single points on those structures in def2-TZVPD, with no counterpoise correction. ωB97M-V is the main method, and each molecule has the spin that is lowest in it. Open shells are unrestricted, and so is a singlet saddle, pair's complex or molecule with a partly filled d shell, where ωB97X-D3(BJ) finds that lower. Those states were tested for stability only in that functional, from which the others start. The d⁰ molecules of Cr, Ru and Os were tested too, unless a doubt says otherwise, but are taken as open shells only where all four functionals prefer that by 8 kJ/mol or more, since exact exchange favours it. Other singlet molecules are restricted and untested. r²SCAN has no exact exchange, and usually puts barriers too low. Spin–orbit coupling is left out, but for the levels of free O, OH and halogen atoms, which are from separate first-order PBE0 runs in our DFT code.", "CCSD(T)": "On restricted Hartree–Fock orbitals with a frozen core, in def2-TZVPP, plus MP2's change on going to def2-QZVPP. It isn't extrapolated to a complete basis. Transition metals' outer s and p shells, and the d shells of Ga to Br and In to I, are correlated in these valence bases with no counterpoise correction, which overbinds their saddles and complexes (by up to 26 kJ/mol, or 39%, in a few tests in MP2).", "thermal_terms": "Ideal gases at 1 bar, of rigid rotors with unscaled harmonic vibrations, each in one conformer. The entropy of modes under about 100 cm⁻¹ is damped by Grimme's formula. All the methods share these terms.", "rates": "Transition-state theory from the free reactants over each saddle, with Eckart's tunnelling. That is in series with their meeting, as hard spheres 5 Å across, and with the products' parting, by detailed balance with such a meeting (or for a single product, with its falling apart at kT/h). They're forward rates, in the limit of high pressure, with any complex in a steady state. An error of 10 kJ/mol changes one eightfold at 300 °C. The shared entropies' error can be tenfold too, and isn't in the spread."}, "known_errors": ["Against measurements on small molecules, ωB97M-V missed three of our five marks. Its reaction enthalpies are off by 7 kJ/mol on average (8%) in 27 cases with no transition metal, which passed, and by 20 (24%) in 14 with one, which missed. Its 16 rates of abstraction are off threefold on average, which passed. Its 12 other rates are off twentyfold, and their changes between like cases by 106%, which missed. The worst are its only two of transition metals: Ti(NMe2)4 with NH3 is ten million times too slow, for no known reason, and Fe(CO)4 with H2, which changes spin, 20,000 times too fast. Its 20 activation energies are off by 7 kJ/mol (42%), which missed. In that order CCSD(T), which lacks that Ti case, is off by 6%, 16%, elevenfold, eightfold and 21%. Four more cases have no calculated rate. Nearly all the rates are of silanes and germanes, and none is of Mo, W, Ru, Rh or Ir, nor of an exchange between centres, a silylation, an addition to an oxo or a transfer of O.", "In 47 random cases with a rate, most of them small, a separate search from other random starts gave one over ten times higher in 1 (2%), by 300,000 times, and over ten times lower in 2.", "DFT refines only the potential's lowest saddle for a stage, unless that fails. "], "molecules": {"Al(CH3)2Cl": {"spin": "singlet", "reacting_bonds": ["Al–C 1.94 Å, order 1.10"], "charges_e": ["Al +0.58"], "dipole_D": 2.18, "symmetry_number": 2}, "TiCl4": {"spin": "singlet", "reacting_bonds": ["Ti–Cl 2.16 Å, order 1.20"], "dipole_D": 0.0, "symmetry_number": 12}, "Al(CH3)Cl2": {"spin": "singlet", "reacting_bonds": ["Al–Cl 2.09 Å, order 1.21"], "charges_e": ["Al +0.56"], "dipole_D": 2.13, "symmetry_number": 2}, "Ti(CH3)Cl3": {"spin": "singlet", "reacting_bonds": ["Ti–C 2.01 Å, order 1.20"], "dipole_D": 1.74, "symmetry_number": 3}}, "reaction_enthalpy_at_298_K_kJ_mol": {"ωB97M-V": -8.2, "PW6B95-D3(BJ)": 0.3, "PBE0-D3(BJ)": 1.3, "r²SCAN-D4": 6.4, "CCSD(T)": -1.7, "range": "14.6 kJ/mol, of values near zero", "signs": "differ"}, "of_which_zero_point_kJ_mol": -0.6, "reaction_entropy_at_298_K_J_mol_K": 9.2, "ωB97M-V_reaction_free_energy_at_1_bar_kJ_mol": {"100 °C": -12.0, "200 °C": -13.5, "300 °C": -15.0, "400 °C": -16.7}, "paths": [{"whole_spin": "singlet", "tries": 216, "path": "The lowest found. A lower one may exist.", "stages": [{"saddle_between": "an intermediate with both the old and the new bonds and the products' complex, by descents in DFT", "imaginary_mode_cm-1": "44i", "enthalpy_over_the_free_reactants_at_298_K_kJ_mol": {"ωB97M-V": -8.3, "PW6B95-D3(BJ)": -6.6, "PBE0-D3(BJ)": -2.5, "r²SCAN-D4": 5.7, "CCSD(T)": 1.2, "range": "14.0 kJ/mol, of values near zero", "signs": "differ"}, "of_which_zero_point_kJ_mol": 3.2, "entropy_at_298_K_J_mol_K": -168.0, "parting": ["Al–C 2.71 Å, order 0.18", "Ti–Cl 3.22 Å, order 0.12"], "forming": ["Al–Cl 2.11 Å, order 1.10", "Ti–C 2.07 Å, order 1.07"], "charge_on_the_first_reactants_atoms_e": 0.12, "structure_Å": "Al 0.00 0.00 0.00; C 1.13 0.51 1.47; H 0.74 1.43 1.95; H 1.16 -0.27 2.24; H 2.16 0.72 1.14; C 1.26 -2.27 -0.76; H 1.70 -3.18 -0.32; H 0.21 -2.23 -0.40; H 1.89 -1.41 -0.46; Cl -1.94 -0.74 0.30; Ti 1.19 -2.38 -2.82; Cl 1.74 -4.45 -3.12; Cl -0.85 -2.20 -3.53; Cl 2.77 -1.19 -3.73; Cl 0.41 0.63 -1.98"}], "lowest_complexes_found": [{"what": "the products' complex", "enthalpy_over_the_free_reactants_at_298_K_kJ_mol": {"ωB97M-V": -74.7, "PW6B95-D3(BJ)": -71.4, "PBE0-D3(BJ)": -68.0, "r²SCAN-D4": -56.8, "range": "17.9 kJ/mol, 26% of their mean size", "signs": "agree"}, "entropy_at_298_K_J_mol_K": -165.7, "parting": ["Al–C 4.04 Å, order 0.00", "Ti–Cl 2.51 Å, order 0.56"], "forming": ["Al–Cl 2.23 Å, order 0.71", "Ti–C 2.01 Å, order 1.24"], "other_bonds_between_the_two": ["Al–Cl 2.26 Å, order 0.66"], "charge_on_the_first_reactants_atoms_e": 0.01}, {"what": "the reactants' complex", "enthalpy_over_the_free_reactants_at_298_K_kJ_mol": {"ωB97M-V": -47.4, "PW6B95-D3(BJ)": -53.9, "PBE0-D3(BJ)": -52.4, "r²SCAN-D4": -48.5, "range": "6.5 kJ/mol, 13% of their mean size", "signs": "agree"}, "entropy_at_298_K_J_mol_K": -163.4, "parting": ["Al–C 1.94 Å, order 1.12", "Ti–Cl 2.39 Å, order 0.71"], "forming": ["Al–Cl 2.32 Å, order 0.55", "Ti–C 4.31 Å, order 0.00"], "other_bonds_between_the_two": ["Cl–Ti 2.49 Å, order 0.61"], "charge_on_the_first_reactants_atoms_e": -0.01}]}], "rates": {"°C": [100, 200, 300, 400], "log10_rate_constant_cm3_per_molecule_and_s": {"ωB97M-V": [-14.1, -14.2, -14.3, -14.3], "PW6B95-D3(BJ)": [-14.3, -14.4, -14.4, -14.4], "PBE0-D3(BJ)": [-14.9, -14.9, -14.8, -14.7], "r²SCAN-D4": [-16.1, -15.8, -15.6, -15.4], "CCSD(T)": [-15.4, -15.3, -15.1, -15.0], "range": [2.0, 1.6, 1.3, 1.1]}, "ωB97M-V_log10_chance_per_collision": [-4.6, -4.7, -4.8, -4.9], "ωB97M-V_limited_at_300_°C_by": "a saddle", "ωB97M-V_tunnelling_factor_at_the_highest_saddle": [1.0, 1.0, 1.0, 1.0]}, "doubts": ["Some of these results are doubtful; see the notes after them."], "notes_on_the_results": {"doubts": ["In DFT the singlet path stops at an intermediate, and the rest of the way wasn't followed, so a higher saddle may have been missed.", "Its highest saddle lies below the free reactants in electronic energy, where transition-state theory overstates the rate. No barrier was sought on the way into the complex before it."]}, "run_times": ["search over shapes, conformers and spins, with the learned potential OrbMol-v2, 4 runs (5 to 10 atoms): 18 to 28 s each on 4 vCPUs (AMD EPYC, Intel Xeon).", "ωB97X-D3(BJ) relaxations and vibrations, and single points in four functionals, in PySCF, 2 runs (7 to 10 atoms): 96 to 141 s each on 4 vCPUs (AMD EPYC).", "ωB97X-D3(BJ) relaxations and vibrations, and single points in four functionals, in PySCF, 2 runs (5 to 8 atoms): 186 to 237 s each on 8 vCPUs (AMD EPYC).", "search for a reaction's path, with the learned potential OrbMol-v2, 2 runs (15 atoms): 414 to 521 s each on 16 vCPUs (AMD EPYC, Intel Xeon).", "ωB97X-D3(BJ) saddle search and vibrations, and single points in four functionals, in PySCF (15 atoms): 6,949 s on 16 vCPUs (Intel Xeon).", "ωB97X-D3(BJ) relaxation of a complex, its vibrations, and single points in four functionals, in PySCF, 2 runs (15 atoms): 1,175 to 1,588 s each on 16 vCPUs (AMD EPYC).", "CCSD(T) in a triple-zeta basis, and MP2 in that and a quadruple-zeta one, in PySCF (15 atoms): 4,937 s on 32 vCPUs (AMD EPYC).", "CCSD(T) in a triple-zeta basis, and MP2 in that and a quadruple-zeta one, in PySCF, 4 runs (5 to 10 atoms): 114 to 796 s each on 8 vCPUs (AMD EPYC)."]}